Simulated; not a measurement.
{"title": "Ordered monolayers of R–PO(OH)₂ (R = octyl) on bare Co(0001)", "method": "Plane-wave PAW DFT in VASP 6.6.1, at 0 K with no vibrations. rev-vdW-DF2 relaxed the structures, and r²SCAN+rVV10, optB88-vdW and BEEF-vdW are single points on those. The three vdW-DFs use VASP's recommended PAW datasets at 500 eV, and r²SCAN+rVV10 harder ones at 600 eV. The single points have real-space projectors, a dipole correction and on a metal a finer mesh of k-points than the relaxations. Smearing is Gaussian, of 0.15 eV on a metal and otherwise 0.03, and energies are extrapolated to none. At each density, rigid molecules with extended chains were packed from random starts, the learned potential PET-MAD-S with D3 relaxed and varied the best of those, and DFT relaxed the lowest few. The free molecule is the lowest of up to four conformers, with its chain extended. A second search on the potential began from the lowest arrangements of the heads and their protons that it had found with ethyl tails. The face is a ferromagnet, with collinear spins.", "known_errors": "This kind of calculation missed our marks against measured monolayers, each of which was compared at its measured density, or else at the one with the lowest energy per molecule. For 33 layers the change of work function was off by 0.5 to 0.6 eV (69 to 87%, by the functional), mostly too negative, which is about as poor as guessing one value. Only 8 of those were measured from a clean face, and there rev-vdW-DF2 was off by 0.4 eV (56%). The tilts of 22 were off by 23° (109%), mostly too large. The thicknesses of 13 were off by 18%, and the densities of 18 by 19%, both mostly too small. The energies are unchecked. A second, harder search of 55 random layers found a packing over 0.1 eV lower for 3 of them, by up to 0.3 eV (16%). It moved their changes of work function, which depend strongly on the packing, by about 0.14 eV (12%) on average, and by up to 1.6 eV. Finer k-points moved 16 layers' energies by at most 0.02 eV (0.3% on average). The layer is a perfect crystal with at most three molecules in its cell, on a flat face. So small a cell can space the heads unevenly, which overstates a layer's crowding. A real layer has disordered chains, domains and pinholes, and may rebuild the face, as thiolates do on Cu, Ag and Au by binding adatoms. The search started from the stated form of the head, with acidic protons free to move, so another form may be lower. No barrier to forming the layer, or to its falling apart, was calculated. The energies leave out the entropy that a gas loses on binding, and any solvent, so they don't by themselves say which density forms. ", "face": {"name": "bare Co(0001)", "made": "The slab was cut from the bulk crystal, with 4 atomic layers. The lowest 2 are held at the bulk's places. It keeps the lattice constants of r²SCAN+rVV10, and was relaxed again in each layer's own cell."}, "molecule": {"formula": "C₈H₁₉O₃P", "smiles": "OP(=O)(O)CCCCCCCC", "R": "octyl"}, "equation": "R–PO(OH)₂ → RPO₃H* + ½ H₂", "notation": "* marks what is on the face, and a negative energy is downhill from the clean face and the gas. A tilt is from the face's normal, and the thickness runs from the clean face's highest atom to each molecule's highest, both other than H, and is averaged over the cell's molecules. The change of work function is that of the vacuum level over the face, against that under the slab. The change of moment is the whole cell's spin less the clean slab's, and is uncertain by about 0.2 μB, a third of a thiolate's.", "layers": [{"molecules_per_nm²": 4.76, "area_per_molecule_Å²": 21.0, "molecules_in_the_cell": 1, "k_points": "8×10, and 6×7 in r²SCAN+rVV10", "energy_of_the_equation_per_molecule_eV": {"rev-vdW-DF2": -2.32, "r²SCAN+rVV10": -2.48, "optB88-vdW": -2.69, "BEEF-vdW": -1.72}, "energy_per_area_in_rev-vdW-DF2_eV_per_nm²": -11.0, "change_of_work_function_eV": {"rev-vdW-DF2": -1.71, "r²SCAN+rVV10": -1.73, "optB88-vdW": -1.66, "BEEF-vdW": -1.51}, "change_of_moment_per_molecule_μB": {"rev-vdW-DF2": 0.0, "r²SCAN+rVV10": 0.3, "optB88-vdW": 0.0, "BEEF-vdW": 0.0}, "work_function_of_the_clean_slab_eV": {"rev-vdW-DF2": 5.23, "r²SCAN+rVV10": 5.12, "optB88-vdW": 5.24, "BEEF-vdW": 5.14}, "tilt_of_each_tail_degrees": [21], "thickness_Å": 12.5, "gauche_bonds_within_the_cell's_tails": 0, "each_molecule's_bonds_to_the_face_Å": ["O–Co 2.05, O–Co 2.11, O–Co 2.26"], "packings_relaxed_with_the_potential": 239, "DFT's_other_packings_above_it_eV_per_molecule": [0.0, 0.11]}, {"molecules_per_nm²": 3.81, "area_per_molecule_Å²": 26.3, "molecules_in_the_cell": 1, "k_points": "7×10, and 5×7 in r²SCAN+rVV10", "energy_of_the_equation_per_molecule_eV": {"rev-vdW-DF2": -2.22, "r²SCAN+rVV10": -2.47, "optB88-vdW": -2.6, "BEEF-vdW": -1.49}, "energy_per_area_in_rev-vdW-DF2_eV_per_nm²": -8.5, "change_of_work_function_eV": {"rev-vdW-DF2": -1.47, "r²SCAN+rVV10": -1.55, "optB88-vdW": -1.43, "BEEF-vdW": -1.32}, "change_of_moment_per_molecule_μB": {"rev-vdW-DF2": 0.1, "r²SCAN+rVV10": 0.4, "optB88-vdW": 0.1, "BEEF-vdW": 0.1}, "work_function_of_the_clean_slab_eV": {"rev-vdW-DF2": 5.22, "r²SCAN+rVV10": 5.12, "optB88-vdW": 5.23, "BEEF-vdW": 5.14}, "tilt_of_each_tail_degrees": [51], "thickness_Å": 9.7, "gauche_bonds_within_the_cell's_tails": 0, "each_molecule's_bonds_to_the_face_Å": ["O–Co 2.07, O–Co 2.11, O–Co 2.22"], "packings_relaxed_with_the_potential": 239, "DFT's_other_packings_above_it_eV_per_molecule": [0.25, 0.33]}, {"molecules_per_nm²": 3.17, "area_per_molecule_Å²": 31.5, "molecules_in_the_cell": 1, "k_points": "6×10, and 4×7 in r²SCAN+rVV10", "energy_of_the_equation_per_molecule_eV": {"rev-vdW-DF2": -2.22, "r²SCAN+rVV10": -2.34, "optB88-vdW": -2.59, "BEEF-vdW": -1.62}, "energy_per_area_in_rev-vdW-DF2_eV_per_nm²": -7.0, "change_of_work_function_eV": {"rev-vdW-DF2": -1.08, "r²SCAN+rVV10": -1.15, "optB88-vdW": -1.04, "BEEF-vdW": -0.93}, "change_of_moment_per_molecule_μB": {"rev-vdW-DF2": 0.1, "r²SCAN+rVV10": 0.4, "optB88-vdW": 0.1, "BEEF-vdW": 0.1}, "work_function_of_the_clean_slab_eV": {"rev-vdW-DF2": 5.22, "r²SCAN+rVV10": 5.11, "optB88-vdW": 5.24, "BEEF-vdW": 5.13}, "tilt_of_each_tail_degrees": [58], "thickness_Å": 8.6, "gauche_bonds_within_the_cell's_tails": 0, "each_molecule's_bonds_to_the_face_Å": ["O–Co 1.99, O–Co 2.01"], "packings_relaxed_with_the_potential": 236, "DFT's_other_packings_above_it_eV_per_molecule": [0.04, 0.11, 0.11]}], "between_the_densities": {"molecules_per_nm²_with_the_lowest_energy_per_molecule": {"rev-vdW-DF2": 4.76, "r²SCAN+rVV10": 4.76, "optB88-vdW": 4.76, "BEEF-vdW": 4.76}, "one_density_is_within_0.05_eV_of_the_lowest_in_every_method": true, "energy_of_each_added_molecule_eV": {"from 3.17 to 3.81 per nm²": {"rev-vdW-DF2": -2.2, "r²SCAN+rVV10": -3.1, "optB88-vdW": -2.6, "BEEF-vdW": -0.8}, "from 3.81 to 4.76 per nm²": {"rev-vdW-DF2": -2.7, "r²SCAN+rVV10": -2.5, "optB88-vdW": -3.0, "BEEF-vdW": -2.6}}, "note": "An added molecule's energy is a small difference between two layers, which magnifies their errors several times."}, "structure_of_one_layer": {"molecules_per_nm²": 4.76, "cell_Å": [[-4.927, 0.0, 0.0], [0.0, -4.267, 0.0], [0.0, 0.0, 42.0]], "atoms_Å": ["Co -3.69 -0.71 1.00 held", "Co -2.46 -1.42 3.00 held", "Co -3.70 -0.72 5.04", "Co -2.47 -1.45 6.96", "Co -1.23 -0.71 1.00 held", "Co 0.00 -1.42 3.00 held", "Co -1.22 -0.71 5.05", "Co 0.01 -1.39 7.04", "Co -2.46 -2.84 1.00 held", "Co -1.23 -3.56 3.00 held", "Co -2.46 -2.85 5.02", "Co -1.25 -3.55 6.97", "Co 0.00 -2.84 1.00 held", "Co -3.69 -3.56 3.00 held", "Co -0.00 -2.84 5.05", "Co -3.70 -3.56 6.93", "O -0.17 -1.22 9.13", "P -1.12 -2.26 9.77", "O -2.09 -2.84 8.70", "O -0.26 -3.38 10.45", "C -2.14 -1.56 11.09", "C -1.43 -1.33 12.42", "C -2.36 -0.72 13.47", "C -1.63 -0.40 14.78", "C -2.54 0.19 15.86", "C -1.79 0.54 17.14", "C -2.68 1.11 18.25", "C -1.90 1.47 19.51", "H -0.13 -4.24 9.86", "H -2.98 -2.27 11.20", "H -2.58 -0.63 10.69", "H -0.56 -0.67 12.28", "H -1.03 -2.30 12.80", "H -3.20 -1.41 13.67", "H -2.81 0.21 13.07", "H -0.80 0.30 14.57", "H -1.16 -1.33 15.17", "H -3.04 1.10 15.47", "H -3.35 -0.53 16.09", "H -1.27 -0.37 17.52", "H -0.98 1.27 16.91", "H -3.47 0.37 18.49", "H -3.21 2.00 17.86", "H -2.56 1.89 20.29", "H -1.12 2.22 19.29", "H -1.40 0.59 19.94"]}, "run_times": ["rev-vdW-DF2 relaxation of a molecule in VASP, with the learned potential PET-MAD-S choosing the steps, 4 runs (31 atoms): 406 to 775 s each on 32 vCPUs (AMD EPYC).", "single points of a molecule in VASP, in rev-vdW-DF2, optB88-vdW, BEEF-vdW (31 atoms): 419 s on 32 vCPUs (AMD EPYC).", "single points of a molecule in VASP, in r²SCAN+rVV10 (31 atoms): 472 s on 32 vCPUs (AMD EPYC).", "rev-vdW-DF2 relaxation of a molecule in VASP, with the learned potential PET-MAD-S choosing the steps (2 atoms): 160 s on 8 vCPUs (AMD EPYC).", "single points of a molecule in VASP, in rev-vdW-DF2, optB88-vdW, BEEF-vdW (2 atoms): 206 s on 8 vCPUs (AMD EPYC).", "single points of a molecule in VASP, in r²SCAN+rVV10 (2 atoms): 183 s on 8 vCPUs (AMD EPYC).", "search over packings with the learned potential PET-MAD-S and D3, 18 runs (28 to 54 atoms): 163 to 711 s each on 16 vCPUs (AMD EPYC, Intel Xeon).", "rev-vdW-DF2 relaxation in VASP, with the learned potential PET-MAD-S choosing the steps, 15 runs (16 to 50 atoms): 1,171 to 33,700 s each on 16 vCPUs (AMD EPYC, Intel Xeon).", "single points in VASP, in rev-vdW-DF2, optB88-vdW, BEEF-vdW, with spin, 10 runs (16 to 54 atoms): 2,452 to 7,011 s each on 32 vCPUs (AMD EPYC, Intel Xeon).", "single points in VASP, in r²SCAN+rVV10, with spin, 6 runs (16 to 54 atoms): 4,333 to 9,977 s each on 32 vCPUs (AMD EPYC, Intel Xeon).", "rev-vdW-DF2 relaxation in VASP, with the learned potential PET-MAD-S choosing the steps, 4 runs (54 atoms): 3,322 to 12,939 s each on 32 vCPUs (AMD EPYC)."]}